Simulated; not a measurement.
{"formula": "RaMgS2", "space_group": "Pmmn", "property": "orbital make-up of the electronic states", "method": {"name": "r²SCAN+rVV10, with Löwdin's projections of the states", "program": "our DFT code", "known_error": "In our tests on 61 crystals, our DFT code and VASP agreed within 0.05 eV on a centre and 1 point on a share nine times in ten, but another choice of orbitals often changes a share by 10 to 60% of itself, and typically moves a centre by 0.1 eV, or by 0.3 for an early metal's d and 0.7 for a metal's p."}, "notes": ["Our DFT code projects the states on free atoms' orbitals, made orthogonal by Löwdin's method, and our own script averages over energy, so counts and shares are approximate.", "A shell's centre is the mean energy of the middle 80% of its filled states, over all its element's atoms, and its marks are the means around their 10% and 90% points. Its count includes its share of the bonds, so a formally empty shell has one too.", "Energies are from the valence-band top, and states are counted down to −17 eV. A shell may have gaps between its marks, so its centre is a mean and needn't be a level. Weight in a distant band can pull a mark far out, and the centre too.", "The shares of the highest filled and the lowest empty state are means over any states that are degenerate with them. Those within 0.3 eV can differ, since a flatter band nearby can outweigh that state.", "The rest of the states lies in shells that aren't named, such as most elements' outer s, or in no orbital, as between the atoms. Most metals' empty p shells aren't projected on, so their neighbours' counts and shares take in part of that weight.", "The empty d shell of Ra is projected on for the shares, and not for the counts.", "The d shell of Ra is wide enough to take in part of the neighbours' states, so its weight in the filled states can be too high.", "The values leave out spin–orbit coupling.", "The remaining notes are on the crystal's structure and ground state.", "Nearly all the compounds of Ra from which the hull is built are copies of like elements' compounds, so a missing competing phase is likelier than usual.", "The gap in r²SCAN+rVV10 is typically 20 to 30% too narrow, by our tests."], "structure": {"origin_choice": 2, "cell": {"a": 4.374, "b": 5.07, "c": 9.525}, "sites": [["Ra", "2a", 0.25, 0.25, 0.18], ["Mg", "2a", 0.25, 0.25, 0.5864], ["S", "2a", 0.25, 0.25, 0.8445], ["S", "2b", 0.25, 0.75, 0.5487]], "relaxed_in": "r²SCAN+rVV10", "starting_structure": "a guess, made by putting other elements into another crystal's structure, with its cell estimated from like compounds, by learned potentials and a fit to DFT's volumes"}, "values": {"filled_shells": {"S 3p": {"electrons_per_atom": 5.5, "centre_eV": -1.44, "lower_mark_eV": -3.3, "upper_mark_eV": -0.4}}, "shares_within_0.3_eV_of_the_valence_band_top_percent": {"S 3p": 94, "Ra 6d": 2, "the rest": 3}, "shares_within_0.3_eV_of_the_conduction_band_bottom_percent": {"Ra 6d": 90, "S 3p": 3, "the rest": 7}, "shares_of_the_highest_filled_state_percent": {"S 3p": 97, "the rest": 3}, "shares_of_the_lowest_empty_state_percent": {"Ra 6d": 93, "S 3p": 1, "the rest": 6}}, "ground_state": {"method": "r²SCAN+rVV10", "program": "our DFT code", "energy_above_hull_meV_per_atom": 3, "magnetic_order": "none"}, "run_times": {"this_property": ["Our DFT code, r²SCAN+rVV10 single point with density of states, 2 runs (8 atoms, 90 k-points, 858-point k-mesh for the density of states): 19 to 27 s each on 16 vCPUs (Intel Xeon).", "Of these, the runs added for the analysis of the shells (methods run: r²SCAN+rVV10) used 7.2 vCPU-minutes.", "Of these, the runs added for the analysis of the band edges (methods run: r²SCAN+rVV10) used 5.1 vCPU-minutes.", "A calculation may also rest on runs that weren't added for it."]}}